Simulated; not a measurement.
{"title": "He dissolved in Ta₄N₅, between its sites and at its vacancies", "series": ["He in conducting nitrides, at vacancies", "He in conducting nitrides, between the sites", "Light impurities in Ta₄N₅, at N vacancies", "Light impurities in Ta₄N₅, at Ta vacancies", "Light impurities in Ta₄N₅, between the sites"], "method": "Plane-wave PAW DFT in VASP 6.6.1, in a neutral periodic cell of the ideal crystal, of fixed size, with no spin–orbit coupling. The supercells have no spin, though PBEsol tested the guest's main structures for a moment. The learned potentials PET-MAD-S 1.6 and PET-OMAD-S 1.0 proposed structures and shaped the optimiser's steps, and give none of the values. r²SCAN relaxed them with quicker settings: a coarse 2×2×2 k-mesh, a smearing of 0.2 eV, a cutoff of 400 eV, and softer PAW datasets, some with fewer semicore shells. Those also gave the guest's force constants, by central differences with the host held still. Its final energies are single points at 500 eV, with the recommended or harder datasets, on a 5×5×5 mesh in the coarse mesh's density (Harris's energy), extrapolated from a smearing of 0.1 eV to none. For those each structure was given any symmetry that it had within 0.1 Å, and stretched to those datasets' lattice, which was relaxed at 800 eV. r²SCAN+rVV10, PBEsol and RPBE gave single points at those structures on the coarse mesh, stretched to each one's own lattice (for r²SCAN+rVV10 only to first order, by the pressure), and take r²SCAN's correction for the mesh and its force constants. Each relaxed its own gases and elements.", "search": "Each potential relaxed the guest from starts all over the crystal and within 2.8 Å of each vacancy, and shook the lowest forms. Forms with a neighbour of another element in the vacancy, and the guest at that neighbour's site, were also sought. r²SCAN screened the unlike low ones by single points, and relaxed the likeliest. A lower form can be missed, and the guest meets no other defect or guest. Twenty random cases were searched again, harder and from another seed but with the same potentials. They gave no lower interstitial, and one trap that was 0.04 eV lower. ", "definitions": "A solution energy is that of putting one guest atom in the crystal, in the lowest form found, and is positive where that costs energy. It's static unless it has the zero-point energies, of the guest and the gas alone. At a vacancy the guest may take the empty site or lie beside it, and the removed atom joins its own pure element (N₂ gas; body-centred cubic Ta), so those energies are lower in a crystal that is poor in that element, and the sites are not for one equilibrium. A binding energy is that gained when an interstitial guest meets a vacancy that is already there. A solubility is the guests per host atom in equilibrium with 1 bar of each named gas, for an ideal gas and guests that don't meet. Above about −2 it only says how far the guest's activity must fall for the solution to be dilute, and any compound that the guest forms with the host would cap it. Values at a temperature count the guest's own harmonic vibrations and its equivalent places, but not the host's vibrations, expansion, melting or changes of phase, which can be worth a decade or two. A relaxation volume is the defect's swelling of the crystal at a fixed shape: the rise in the cell's pressure times its volume, over the bulk modulus for an even scaling of the perfect crystal. A free crystal's can differ much where the crystal is anisotropic or its atoms shift under pressure, and a small one even in sign. The strain energy is roughly what the even swelling would release, and hasn't been taken off.", "known_errors": "We found no sound measurement for this sort of guest and host, so these values are unchecked. In tests, a still finer mesh moved solution and binding energies by up to 0.07 eV (6%) in eight cases, harder datasets at 600 eV by up to 0.04 eV (1%) in six, and a self-consistent density moved five solution energies by up to 0.03 eV (1%). Seventeen metals' vacancies were within 3% of a second program's. The fine mesh's own correction can be 0.6 eV (20 to 60%), so the other methods, which borrow it, aren't wholly independent. The cell's size wasn't tested. Relaxation volumes come from the coarse mesh, and were up to 12% off for five interstitials, and probably about 20% for copper's vacancy, though one doubtful test gave 50%.", "host": {"name": "Ta₄N₅", "structure": "rock salt with ordered vacancies on a fifth of the metal sites", "space_group": "I4/m (87)", "r²SCAN lattice constants, Å": [6.871, 6.871, 4.273], "r²SCAN bulk modulus, under a uniform stretch with no relaxation, GPa": 336, "supercell": "135 sites, about 13 Å or more from their images", "formation energy, eV per atom": {"r²SCAN": -1.24, "r²SCAN+rVV10": -1.31, "PBEsol": -1.26, "RPBE": -0.89}, "r²SCAN mean Bader charges, e": {"Ta": 2.13, "N": -1.7}}, "forms": {"as an interstitial": {"solution energy, eV": {"from He gas": {"static": {"r²SCAN": 1.11, "r²SCAN+rVV10": 1.06, "PBEsol": 1.15, "RPBE": 1.39}, "with zero-point energies": {"r²SCAN": 1.21, "r²SCAN+rVV10": 1.16, "PBEsol": 1.26, "RPBE": 1.49}}}, "agreement": "r²SCAN, r²SCAN+rVV10, PBEsol and RPBE put the static solution energy from He gas from 1.06 to 1.39 eV, a spread of 30% of r²SCAN's value.", "log₁₀ of the solubility in this form": {"under He": {"100 °C": {"r²SCAN": -22.9, "r²SCAN+rVV10": -22.2, "PBEsol": -23.5, "RPBE": -26.7}, "400 °C": {"r²SCAN": -15.9, "r²SCAN+rVV10": -15.6, "PBEsol": -16.3, "RPBE": -18.1}, "800 °C": {"r²SCAN": -12.7, "r²SCAN+rVV10": -12.5, "PBEsol": -12.9, "RPBE": -14.0}}}, "r²SCAN's lowest form": {"form": "The guest lies 2.14 Å from the nearest site, which is one of N.", "guest's nearest atoms' distances, Å": {"N": [2.2, 2.2, 2.25, 2.25, 2.25, 2.25]}, "guest's Bader charge, e": -0.06, "guest's Bader volume, Å³": 4.8, "quanta of the guest's vibrations, meV": [66, 66, 80], "relaxation volume, Å³": 2.6, "strain energy of the fixed cell, eV": 0.0, "atoms around the guest (x y z from it, Å)": "N 0.00 0.00 2.20; N 0.00 0.00 -2.20; N -2.15 0.65 0.00; N -0.65 -2.15 0.00; N 0.65 2.15 0.00; N 2.15 -0.65 0.00; Ta -0.72 -1.95 2.18; Ta -1.95 0.72 2.18; Ta 1.95 -0.72 2.18; Ta 0.72 1.95 2.18; Ta -0.72 -1.95 -2.18; Ta -1.95 0.72 -2.18; Ta 1.95 -0.72 -2.18; Ta 0.72 1.95 -2.18; Ta -2.73 -1.49 0.00; Ta -1.49 2.73 0.00; Ta 1.49 -2.73 0.00; Ta 2.73 1.49 0.00"}}, "at the N vacancy": {"site": "N has 2 kinds of site, and its lowest vacancy found is on the Wyckoff site 8h with or without the guest.", "lone vacancy's formation energy, eV": {"r²SCAN": 2.77, "r²SCAN+rVV10": 2.97, "PBEsol": 2.93, "RPBE": 2.14}, "solution energy, with the making of the vacancy, eV": {"from He gas": {"static": {"r²SCAN": 3.81, "r²SCAN+rVV10": 3.94, "PBEsol": 3.84, "RPBE": 3.35}, "with zero-point energies": {"r²SCAN": 3.91, "r²SCAN+rVV10": 4.04, "PBEsol": 3.94, "RPBE": 3.45}}}, "binding energy, eV": {"static": {"r²SCAN": 0.07, "r²SCAN+rVV10": 0.09, "PBEsol": 0.24, "RPBE": 0.18}, "with zero-point energies": {"r²SCAN": 0.07, "r²SCAN+rVV10": 0.09, "PBEsol": 0.24, "RPBE": 0.19}}, "agreement": "r²SCAN, r²SCAN+rVV10, PBEsol and RPBE put the static binding energy from 0.07 to 0.24 eV, a spread of 243% of r²SCAN's value.", "note": "The guest is hardly bound, or repelled, at the places tried near that vacancy, and one further off may bind it more.", "log₁₀ of the vacancies per host atom that would trap half of the guests": {"100 °C": {"r²SCAN": -1.7, "r²SCAN+rVV10": -1.9, "PBEsol": -4.0, "RPBE": -3.2}, "400 °C": {"r²SCAN": -1.2, "r²SCAN+rVV10": -1.4, "PBEsol": -2.5, "RPBE": -2.1}, "800 °C": {"r²SCAN": -1.0, "r²SCAN+rVV10": -1.1, "PBEsol": -1.9, "RPBE": -1.6}}, "in r²SCAN": {"form": "The guest lies 2.13 Å from the nearest site, which is one of N. Site with no atom of its own within 0.7 Å: N (2.1 Å from the guest).", "guest's nearest atoms' distances, Å": {"N": [2.21, 2.21, 2.24, 2.26, 2.32]}, "guest's Bader charge, e": -0.07, "guest's Bader volume, Å³": 5.1, "quanta of the guest's vibrations, meV": [51, 69, 82], "relaxation volume, Å³": 1.2, "strain energy of the fixed cell, eV": 0.0, "atoms around the guest (x y z from it, Å)": "N 0.07 -0.02 -2.20; N 0.07 -0.02 2.20; N 0.72 2.12 0.00; N -0.57 -2.18 0.00; N 2.22 -0.67 0.00; Ta -0.64 -1.95 -2.14; Ta -0.64 -1.95 2.14; Ta -1.90 0.69 -2.21; Ta -1.90 0.69 2.21; Ta 0.82 1.91 2.16; Ta 0.82 1.91 -2.16; Ta -2.64 -1.50 0.00; Ta 2.02 -0.75 2.16; Ta 2.02 -0.75 -2.16; Ta -1.39 2.74 0.00; Ta 2.79 1.47 0.00; Ta 1.57 -2.75 0.00"}}, "at the Ta vacancy": {"lone vacancy's formation energy, eV": {"r²SCAN": 1.9, "r²SCAN+rVV10": 2.14, "PBEsol": 3.01, "RPBE": 1.86}, "solution energy, with the making of the vacancy, eV": {"from He gas": {"static": {"r²SCAN": 2.9, "r²SCAN+rVV10": 3.08, "PBEsol": 3.95, "RPBE": 3.08}, "with zero-point energies": {"r²SCAN": 3.0, "r²SCAN+rVV10": 3.18, "PBEsol": 4.05, "RPBE": 3.18}}}, "binding energy, eV": {"static": {"r²SCAN": 0.11, "r²SCAN+rVV10": 0.12, "PBEsol": 0.21, "RPBE": 0.17}, "with zero-point energies": {"r²SCAN": 0.11, "r²SCAN+rVV10": 0.12, "PBEsol": 0.22, "RPBE": 0.17}}, "agreement": "r²SCAN, r²SCAN+rVV10, PBEsol and RPBE put the static binding energy from 0.11 to 0.21 eV, a spread of 91% of r²SCAN's value.", "log₁₀ of the vacancies per host atom that would trap half of the guests": {"100 °C": {"r²SCAN": -2.4, "r²SCAN+rVV10": -2.6, "PBEsol": -3.9, "RPBE": -3.2}, "400 °C": {"r²SCAN": -1.8, "r²SCAN+rVV10": -1.9, "PBEsol": -2.6, "RPBE": -2.2}, "800 °C": {"r²SCAN": -1.5, "r²SCAN+rVV10": -1.5, "PBEsol": -2.0, "RPBE": -1.8}}, "in r²SCAN": {"form": "The guest is on a site of Ta, 0.06 Å from its centre.", "guest's nearest atoms' distances, Å": {"N": [2.23, 2.23, 2.23, 2.23, 2.25, 2.32], "Ta": [2.83, 2.89]}, "guest's Bader charge, e": -0.06, "guest's Bader volume, Å³": 5.0, "quanta of the guest's vibrations, meV": [62, 71, 76], "relaxation volume, Å³": 0.8, "strain energy of the fixed cell, eV": 0.0, "atoms around the guest (x y z from it, Å)": "N 2.08 -0.79 0.00; N 0.04 -0.17 -2.22; N 0.04 -0.17 2.22; N -2.09 0.78 0.00; N -0.63 -2.16 0.00; N 0.81 2.18 0.00; Ta -1.06 2.62 0.00; Ta 2.62 1.22 0.00; Ta -1.98 0.50 -2.08; Ta -1.98 0.50 2.08; Ta 2.09 -0.69 -2.06; Ta 2.09 -0.69 2.06; Ta -0.74 -2.14 -2.01; Ta -0.74 -2.14 2.01; Ta 1.44 -2.86 0.00"}}}, "run_times": ["a perfect crystal, relaxed in r²SCAN in VASP, 3 runs (1 to 9 atoms): 60 to 4,619 s each on 32 vCPUs (AMD EPYC).", "a perfect crystal, relaxed in PBEsol in VASP, 2 runs (1 to 9 atoms): 65 to 3,890 s each on 32 vCPUs (AMD EPYC, Intel Xeon).", "a perfect crystal, relaxed in RPBE in VASP, 2 runs (1 to 9 atoms): 53 to 4,510 s each on 32 vCPUs (AMD EPYC).", "a perfect crystal, relaxed in r²SCAN+rVV10 in VASP, 2 runs (1 to 9 atoms): 73 to 2,811 s each on 32 vCPUs (AMD EPYC).", "a reference gas, relaxed in r²SCAN in VASP, with its vibrations, 2 runs (1 to 2 atoms): 48 to 351 s each on 16 vCPUs (AMD EPYC).", "a reference gas, relaxed in PBEsol in VASP, with its vibrations, 2 runs (1 to 2 atoms): 33 to 131 s each on 16 vCPUs (AMD EPYC).", "a reference gas, relaxed in RPBE in VASP, with its vibrations, 2 runs (1 to 2 atoms): 43 to 185 s each on 16 vCPUs (AMD EPYC).", "a reference gas, relaxed in r²SCAN+rVV10 in VASP, with its vibrations, 2 runs (1 to 2 atoms): 65 to 1,448 s each on 16 vCPUs (AMD EPYC).", "single points in r²SCAN and r²SCAN+rVV10 in VASP, with Bader charges by critic2, and r²SCAN's levels on the fine mesh, 12 runs (134 to 136 atoms): 3,514 to 12,699 s each on 32 vCPUs (AMD EPYC, Intel Xeon).", "a PBEsol single point in VASP, on the coarse mesh, 12 runs (134 to 136 atoms): 713 to 1,878 s each on 16 vCPUs (AMD EPYC, Intel Xeon).", "a RPBE single point in VASP, on the coarse mesh, 12 runs (134 to 136 atoms): 961 to 1,825 s each on 16 vCPUs (AMD EPYC, Intel Xeon).", "a search for forms and paths with the learned potential PET-MAD-S 1.6, which only proposes structures (136 atoms): 1,278 s on 8 vCPUs (Intel Xeon).", "a search for forms and paths with the learned potential PET-OMAD-S 1.0, which only proposes structures (136 atoms): 890 s on 8 vCPUs (Intel Xeon).", "the choice of the next runs, with any further paths from the learned potential PET-MAD-S 1.6, 11 runs: 2 to 719 s each on 4 vCPUs (AMD EPYC, Intel Xeon).", "a r²SCAN single point in VASP, to screen a proposed structure, 70 runs (134 to 136 atoms): 564 to 1,615 s each on 16 vCPUs (AMD EPYC, Intel Xeon).", "a r²SCAN relaxation in VASP, with the guest's force constants, 7 runs (135 to 136 atoms): 3,310 to 5,939 s each on 32 vCPUs (AMD EPYC, Intel Xeon).", "a r²SCAN search for a saddle in VASP, with the guest's force constants and a descent to its ends, 10 runs (136 atoms): 2,804 to 15,205 s each on 32 vCPUs (AMD EPYC, Intel Xeon).", "a r²SCAN search for a saddle in VASP, from an elastic band, with the guest's force constants and a descent to its ends, 2 runs (136 atoms): 11,704 to 21,322 s each on 32 vCPUs (AMD EPYC, Intel Xeon).", "PBEsol single points in VASP, with and without spin, 4 runs (135 to 136 atoms): 1,415 to 2,598 s each on 16 vCPUs (AMD EPYC, Intel Xeon).", "a search for single sites' forms with the learned potential PET-MAD-S 1.6, which only proposes structures, 2 runs (134 atoms): 844 to 1,508 s each on 4 vCPUs (AMD EPYC).", "a search for single sites' forms with the learned potential PET-OMat-S 1.0, which only proposes structures, 2 runs (134 atoms): 623 to 986 s each on 4 vCPUs (AMD EPYC).", "a r²SCAN relaxation in VASP, 3 runs (134 atoms): 2,494 to 3,855 s each on 32 vCPUs (AMD EPYC, Intel Xeon).", "a search for the guest's forms at a vacancy with the learned potential PET-MAD-S 1.6, which only proposes structures, 4 runs (135 atoms): 156 to 964 s each on 8 vCPUs (AMD EPYC, Intel Xeon).", "a search for the guest's forms at a vacancy with the learned potential PET-OMAD-S 1.0, which only proposes structures, 2 runs (135 atoms): 114 to 178 s each on 8 vCPUs (AMD EPYC, Intel Xeon)."]}